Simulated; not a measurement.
{"formula": "LaPtGa2Ge", "space_group": "I4mm", "property": "orbital make-up of the electronic states", "method": {"name": "r²SCAN, with Löwdin's projections of the states", "program": "our DFT code", "known_error": "In our tests on 61 crystals, our DFT code and VASP agreed within 0.05 eV on a centre and 1 point on a share nine times in ten, but another choice of orbitals often changes a share by 10 to 60% of itself, and typically moves a centre by 0.1 eV, or by 0.3 for an early metal's d and 0.7 for a metal's p."}, "notes": ["Our DFT code projects the states on free atoms' orbitals, made orthogonal by Löwdin's method, and our own script averages over energy, so counts and shares are approximate.", "A shell's centre is the mean energy of the middle 80% of its filled states, over all its element's atoms, and its marks are the means around their 10% and 90% points. Its count includes its share of the bonds, so a formally empty shell has one too.", "Energies are from the Fermi level, and states are counted down to −12 eV, or −17 for La 5d, Ga 4s, Ga 4p, Ge 4s and Ge 4p. A shell may have gaps between its marks, so its centre is a mean and needn't be a level. Weight in a distant band can pull a mark far out, and the centre too.", "Densities of states are of both spins, and are converged to about 5%, except beside narrow peaks and in dips. Those at the Fermi level are averaged over about 0.1 eV, so beside a steep edge they take in its tail.", "The rest of the states lies in shells that aren't named, such as most elements' outer s, or in no orbital, as between the atoms. Most metals' empty p shells aren't projected on, so their neighbours' counts and shares take in part of that weight.", "The d shell of La is wide enough to take in part of the neighbours' states, so its weight in the filled states and at the Fermi level can be too high.", "The f shell of La is empty in the free atom, so its count is mixed in from other states, and its weight in the filled states and at the Fermi level depends much on the projection.", "These states are calculated without spin–orbit coupling, which would split Pt 5d."], "values": {"filled_shells": {"La 5d": {"electrons_per_atom": 2.1, "centre_eV": -2.72, "lower_mark_eV": -7.9, "upper_mark_eV": -0.5}, "La 4f": {"electrons_per_atom": 0.2, "centre_eV": -1.74, "lower_mark_eV": -5.4, "upper_mark_eV": -0.2}, "Pt 5d": {"electrons_per_atom": 8.9, "centre_eV": -3.95, "lower_mark_eV": -5.5, "upper_mark_eV": -2.3}, "Ga 4s": {"electrons_per_atom": 1.1, "centre_eV": -6.53, "lower_mark_eV": -9.9, "upper_mark_eV": -1.8}, "Ga 4p": {"electrons_per_atom": 2.0, "centre_eV": -3.59, "lower_mark_eV": -8.6, "upper_mark_eV": -0.7}, "Ge 4s": {"electrons_per_atom": 1.3, "centre_eV": -8.69, "lower_mark_eV": -10.5, "upper_mark_eV": -3.8}, "Ge 4p": {"electrons_per_atom": 2.7, "centre_eV": -3.17, "lower_mark_eV": -7.0, "upper_mark_eV": -1.0}}, "states_at_the_fermi_level_per_eV_per_atom": 0.27, "mean_states_per_eV_per_atom_in_ranges_from_the_fermi_level": {"−1.5 to 0 eV": 0.41, "−0.3 to 0 eV": 0.31, "0 to 0.3 eV": 0.28, "0 to 1.5 eV": 0.34}, "shares_at_the_fermi_level_percent": {"Ga 4p": 29, "La 5d": 26, "Ge 4p": 14, "Pt 5d": 10, "Ga 4s": 8, "La 4f": 6, "Ge 4s": 1, "the rest": 6}, "states_at_the_fermi_level_per_eV_per_atom_of_its_element": {"La 5d": 0.35, "La 4f": 0.076, "Pt 5d": 0.13, "Ga 4s": 0.053, "Ga 4p": 0.2, "Ge 4s": 0.019, "Ge 4p": 0.19}}, "structure": {"cell": {"a": 4.372, "c": 10.539}, "sites": [["La", "2a", 0, 0, 0], ["Pt", "2a", 0, 0, 0.3484], ["Ga", "4b", 0, 0.5, 0.238], ["Ge", "2a", 0, 0, 0.58]], "relaxed_in": "r²SCAN", "starting_structure": "a guess, made by putting other elements into another crystal's structure, and relaxing or resizing it with learned potentials"}, "ground_state": {"method": "r²SCAN", "program": "our DFT code", "energy_above_hull_meV_per_atom": 0, "magnetic_order": "none"}, "notes_on_the_results": {"notes": ["Within 1.5 eV of the Fermi level the density of states, per eV and atom and averaged over about 0.1 eV, is highest (0.49) at the lower end of that range. Within 1.5 eV of the Fermi level it is lowest (0.25) at +0.90 eV."]}, "run_times": {"this_property": ["Our DFT code, r²SCAN single point with density of states (5 atoms, 9×9×9 k-mesh, 16×16×16 k-mesh for the density of states): 60 s on 4 vCPUs (AMD EPYC)."]}}